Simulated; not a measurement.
{"formula": "GaSbS3", "space_group": "Pnma", "property": "Bader charges", "method": {"name": "r²SCAN+rVV10, with Bader's analysis of the density", "program": "our DFT code", "known_error": "In our tests on over 100 crystals, our DFT code's and VASP's mean charges of an element differed by 0.01 e in the median, and by about 0.3 e at most, in perchlorates, where our DFT code's match a calculation with all the electrons."}, "notes": ["A Bader charge is not an oxidation state: in a salt it's usually smaller, and in an alloy it also counts how the atoms share the space.", "Our own script averages the atoms' charges, and gives any maximum of the density on a bond between two like atoms of a non-metal or metalloid to those atoms.", "The values leave out spin–orbit coupling.", "The remaining notes are on the crystal's structure and ground state.", "The gap in r²SCAN+rVV10 is typically 20 to 30% too narrow, by our tests."], "structure": {"cell": {"a": 9.093, "b": 3.841, "c": 13.016}, "sites": [["Ga", "4c", 0.0933, 0.25, 0.0738], ["Sb", "4c", 0.0237, 0.25, 0.6284], ["S", "4c", 0.0529, 0.25, 0.8974], ["S", "4c", 0.148, 0.25, 0.462], ["S", "4c", 0.277, 0.25, 0.1863]], "relaxed_in": "r²SCAN+rVV10", "starting_structure": "a guess, made by putting other elements into another crystal's structure, and relaxing or resizing it with learned potentials"}, "values": {"mean_charges_e": {"Ga": 1.31, "Sb": 1.29, "S": -0.87}, "mean_basin_volumes_Å3": {"Ga": 12.2, "Sb": 22.5, "S": 26.3}}, "ground_state": {"method": "r²SCAN+rVV10", "program": "our DFT code", "energy_above_hull_meV_per_atom": 33, "magnetic_order": "none"}, "run_times": {"this_property": ["Our DFT code, r²SCAN+rVV10 single point with Bader charges (20 atoms, 84 k-points): 16 s on 16 vCPUs (AMD EPYC)."]}}